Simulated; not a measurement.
{"formula": "Y3Au4", "space_group": "R-3", "property": "Bader charges", "method": {"name": "r²SCAN, with Bader's analysis of the density", "program": "our DFT code", "known_error": "In our tests on over 100 crystals, our DFT code's and VASP's mean charges of an element differed by 0.01 e in the median, and by about 0.3 e at most, in perchlorates, where our DFT code's match a calculation with all the electrons."}, "notes": ["Sites are numbered by element in the order of the structure's list, and are given only where an element's atoms differ by 0.05 e or more.", "A Bader charge is not an oxidation state: in a salt it's usually smaller, and in an alloy it also counts how the atoms share the space.", "Our own script averages the atoms' charges, and gives any maximum of the density on a bond between two like atoms of a non-metal or metalloid to those atoms.", "Electrons between the atoms, as in an electride, count as an atom's unless the density has a maximum there.", "The values leave out spin–orbit coupling."], "values": {"mean_charges_e": {"Y": 1.79, "Au": -1.34}, "charges_of_unlike_sites_e": {"Au1": -1.31, "Au2": -1.07, "Au3": -1.39}, "mean_basin_volumes_Å3": {"Y": 15.1, "Au": 27.8}}, "structure": {"cell": {"a": 13.433, "c": 6.005}, "sites": [["Y", "18f", 0.0428, 0.2139, 0.2269], ["Au", "3a", 0, 0, 0], ["Au", "3b", 0, 0, 0.5], ["Au", "18f", 0.0552, 0.2728, 0.7094]], "relaxed_in": "r²SCAN", "starting_structure": "a guess, made by putting other elements into another crystal's structure, and relaxing or resizing it with learned potentials"}, "ground_state": {"method": "r²SCAN", "program": "our DFT code", "energy_above_hull_meV_per_atom": 10, "magnetic_order": "none"}, "run_times": {"this_property": ["Our DFT code, r²SCAN single point with Bader charges (14 atoms, 320 k-points): 18 s on 16 vCPUs (AMD EPYC)."]}}